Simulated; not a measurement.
{"material": "R-3c AlF₃(10-14) on Pmc2₁ ScAlN₂(110) [wurtzite (10-10)]", "family": "junctions of semiconductors and insulators", "design": {"substrate": "ScAlN2", "film": "AlF3", "fit": 1}, "method": "One abrupt interface between two stoichiometric slabs in vacuum, at 0 K, with the film strained to the substrate. Indices are on the axes of each space group's standard setting. Each crystal was relaxed beforehand in r²SCAN+rVV10 in VASP. The learned potential PET-MAD ranked its faces and endings, and with D3 chose the arrangement, and but for magnetic metals and some other magnets set the film's thinning and inner displacements and each slab's far face, which DFT holds as they are. r²SCAN+rVV10 in our DFT code (PAW, 480 eV, dipole correction) relaxed up to 6 Å on each side of the interface, and the same atoms of each slab alone, for up to three pairs of endings. The values are those of the pair with the highest work of separation less the cost of its two cuts, which is the potential's less what the bare slabs gain in DFT. Band edges are those of the unstrained bulk crystals in HSE06, plus any spin–orbit shift from r²SCAN in VASP, lined up by the atoms' potentials in each slab's middle, and followed to the interface along any field there.", "check_against_measurements": {"summary": "The valence offsets were compared with published measurements on 103 pairs, whatever face was measured, and the conduction offsets on 40, many of them derived from measured gaps. They were 0.91 and 0.93 eV off (root mean square). Half of the valence offsets were within 0.38 eV, but 19 missed by over 1 eV, and the worst by 3.9 eV. Sorted afterwards, those with a face that is said to be made neutral by a partly filled plane, or with a warning of a field, did no better than predicting no change, and those with a gap of over 6 eV were about 1.2 eV off. The work and the dipole are unchecked. About a fifth of the library was added after this comparison: most of its magnets, ordered alloys and semimetals, every crystal of over 24 atoms, and those with Pr, Nd or a noble gas.", "properties": {"valence offset": {"bar": "missed, with a mean error in a change of 0.92 eV, against a bar of 0.35 and 1.76 for predicting no change", "least_change_taken_as_resolved": "0.95 eV"}, "conduction offset": {"bar": "missed, with a mean error in a change of 0.70 eV, against a bar of 0.35 and 1.42 for predicting no change", "least_change_taken_as_resolved": "0.95 eV"}}}, "known_limit": "Our DFT code often warns that a k-mesh, which is shifted off Γ, lacks the crystal's symmetry. For 107 bulk crystals with that warning, the HSE06 gaps were within 0.1 eV of VASP's. Its effect on the slabs is untested.", "warnings": ["ScAlN₂ is a small ordered cell, which stands for a crystal whose mixed atoms are usually disordered. Its gap and band edges may differ from a random one's by a few tenths of an eV.", "Nothing tests how far the two crystals would react in time, or whether this interface could be grown. Other faces, endings or oxygen contents can give very different values."], "substrate": {"formula": "ScAlN2", "space_group": "Pmc2_1", "lattice_lengths_A": [3.322, 5.916, 4.934], "face": "(110)", "cells_in_the_ending": 1, "outer_planes_before_relaxing": "ScAlN₂, ScAlN₂ at 1.0 Å, ScAlN₂ at 3.0 Å", "on_the_relaxed_bare_face": "each element's outermost atom lies at a depth of 0.0 Å for Sc, 0.1 Å for N and 0.5 Å for Al", "hse06_gap_eV": 4.21, "r2scan_rvv10_gap_without_spin_orbit_coupling_eV": 3.37, "spin_orbit_coupling_included": false, "bare_ionisation_energy_eV": 5.17, "bare_electron_affinity_eV": 0.96}, "film": {"formula": "AlF3", "space_group": "R-3c", "lattice_lengths_A": [4.795, 4.795, 12.48], "face": "(10-14)", "cells_in_the_ending": 1, "outer_planes_before_relaxing": "F₂, Al₂F₂ at 1.0 Å, F₂ at 2.0 Å, F₂ at 2.5 Å", "on_the_relaxed_bare_face": "each element's outermost atom lies at a depth of 0.0 Å for F and 1.5 Å for Al", "note": "The lattice lengths are the unstrained crystal's, and the bare levels the strained film's.", "hse06_gap_eV": 10.75, "r2scan_rvv10_gap_without_spin_orbit_coupling_eV": 9.22, "spin_orbit_coupling_included": false, "bare_ionisation_energy_eV": 14.34, "bare_electron_affinity_eV": 3.6}, "fit": "1 cell of AlF₃(10-14) on 1 of ScAlN₂(110), with [1-210] along [001], in 33.5 Å² and 120 atoms; the film is strained by +2.9% and −2.0% in the plane and −0.9% along its normal", "values": {"valence_offset_eV": -3.97, "conduction_offset_eV": 2.56, "work_of_separation_J_per_m2": 2.45, "shortest_distance_across_A": 1.78, "interface_dipole_eV": 5.2, "alignment": "straddling (type I), with the lower conduction edge in ScAlN₂ and the higher valence edge in ScAlN₂"}, "standard_errors": {"work_of_separation_J_per_m2": 0.01, "valence_offset_eV": 0.03, "conduction_offset_eV": 0.03, "interface_dipole_eV": 0.03, "shortest_distance_across_A": 0.03}, "definitions": {"valence_offset_eV": "The film's valence edge less the substrate's.", "conduction_offset_eV": "The film's conduction edge less the substrate's.", "work_of_separation_J_per_m2": "The energy to part the interface into two relaxed slabs, with the film still strained.", "shortest_distance_across_A": "The shortest distance between an atom of the substrate and one of the film.", "interface_dipole_eV": "How far joining raises the film's levels against the substrate's, from where a common vacuum level puts them.", "standard_errors": "Rough allowances for tied endings, a field in a slab, charge in r²SCAN's bands or a semimetal's gap on the k-mesh. They aren't statistical, and leave out the method's own error."}, "search": ["the learned potential PET-MAD, with D3's dispersion, relaxed 64 placings of 3 pairs of endings, and has a work of separation of 2.51 J/m² for this one", "ScAlN₂ ends, before relaxing and in one cell of its face, in ScAlN₂, ScAlN₂ at 1.0 Å, ScAlN₂ at 3.0 Å", "AlF₃ ends, before relaxing and in one cell of its face, in F₂, Al₂F₂ at 1.0 Å, F₂ at 2.0 Å, F₂ at 2.5 Å", "ScAlN₂'s indices are on its ordered cell's axes, and its (110) is the (10-10) face of its parent wurtzite"], "other_endings": ["in the same DFT with AlF₃ ending in F, F at 0.5 Å, Al₂F₂ at 1.5 Å, F₂ at 2.5 Å (the cut goes through a plane of F₂, and leaves it partly filled, with F), which ranks 0.02 J/m² behind: valence offset −4.04 eV, conduction offset +2.49 eV, dipole +5.13 eV and work of separation 2.42 J/m², with a bare ionisation energy of 14.35 eV for AlF₃ and F–Al nearest across (its joined cell's furthest atom, of F, moved 0.94 Å; less sure, for a rearranged bare slab)", "in the same DFT with AlF₃ ending in F₂, Al₂F₂ at 1.5 Å, F₂ at 2.5 Å, F₂ at 3.0 Å, which ranks 0.11 J/m² behind: valence offset −4.12 eV, conduction offset +2.42 eV, dipole +5.05 eV and work of separation 2.34 J/m², with a bare ionisation energy of 14.34 eV for AlF₃ and F–Al nearest across (its joined cell's furthest atom, of F, moved 2.79 Å; less sure, for a rearranged joined cell and a rearranged bare slab)", "another pair of endings ties with the first, in this ranking or in the potential's alone, so its values could have come first"], "bonding": "shortest distance across 1.78 Å (F–Al, the film's atom first); contacts within 1.17 times their covalent radii and 0.7 Å of both atoms' shortest: F–Al 3.0 per nm² at 1.78 Å, Al–N 6.0 per nm² at 1.93–2.00 Å, F–Sc 3.0 per nm² at 1.97 Å", "structure": {"cell_A": [[4.934, 0.0, 0.0], [0.0, 6.784, 0.0], [0.0, 0.0, 53.76]], "symbols": "N Sc Al N N Al Sc N N Sc Al N N Al Sc N N Sc Al N N Al Sc N N Sc Al N N Al Sc N N Sc Al N N Al Sc N N Sc Al N N Al Sc N N Sc Al N N Al Sc N F F Al Al F F F F F F Al Al F F F F F F Al Al F F F F F F Al Al F F F F F F Al Al F F F F F F Al Al F F F F F F Al Al F F F F F F Al Al F F F F", "substrate_atoms": 56, "positions_from_the_learned_potential_A": [[4.5, 4.73, 7.45], [2.52, 4.68, 7.29], [2.67, 1.22, 7.77], [4.4, 1.12, 7.41], [1.93, 6.41, 8.22], [0.04, 6.36, 8.26], [4.92, 2.88, 8.28], [2.16, 2.9, 8.38], [4.61, 6.38, 10.22], [2.46, 6.29, 10.25], [2.57, 2.87, 10.3], [4.44, 2.75, 10.31], [1.97, 1.3, 11.11], [0.08, 1.21, 11.18], [4.92, 4.52, 11.22], [2.16, 4.48, 11.27], [4.63, 1.23, 13.09], [2.46, 1.18, 13.11], [2.56, 4.5, 13.16], [4.44, 4.39, 13.21], [1.97, 2.95, 14.02], [0.09, 2.85, 14.08], [4.93, 6.16, 14.13], [2.16, 6.12, 14.15], [4.63, 2.85, 15.98], [2.46, 2.81, 16.01], [2.56, 6.12, 16.05], [4.44, 6.02, 16.11], [1.97, 4.58, 16.92], [0.09, 4.47, 16.98], [4.93, 1.0, 17.02], [2.16, 0.96, 17.05], [4.63, 4.48, 18.88], [2.46, 4.44, 18.9], [2.56, 0.96, 18.95], [4.44, 0.86, 19.01], [1.97, 6.2, 19.82], [0.09, 6.1, 19.87], [4.93, 2.63, 19.92], [2.16, 2.59, 19.94], [4.62, 6.11, 21.76], [2.46, 6.07, 21.81], [2.55, 2.6, 21.85], [4.43, 2.51, 21.89], [1.98, 1.05, 22.73], [0.09, 0.94, 22.72], [4.92, 4.27, 22.78], [2.14, 4.21, 22.87], [4.65, 0.94, 24.58], [2.4, 0.98, 24.74], [2.52, 4.24, 24.79], [4.41, 4.13, 24.76], [1.86, 2.76, 25.78], [0.06, 2.56, 25.49], [4.62, 5.92, 25.69], [2.49, 5.92, 25.73], [0.34, 3.74, 46.47], [4.08, 0.48, 46.38], [4.73, 0.23, 44.89], [4.78, 3.59, 44.91], [0.38, 1.91, 44.74], [4.25, 5.3, 44.8], [3.26, 3.18, 44.05], [1.33, 6.56, 44.05], [3.68, 0.54, 43.49], [0.9, 3.94, 43.52], [2.31, 3.45, 42.51], [2.27, 0.06, 42.51], [2.83, 5.15, 42.48], [1.76, 1.76, 42.48], [0.8, 6.43, 41.54], [3.77, 3.03, 41.53], [1.29, 3.73, 41.04], [3.29, 0.34, 41.03], [4.76, 6.71, 40.04], [4.76, 3.31, 40.04], [0.34, 1.62, 40.03], [4.24, 5.01, 40.04], [3.3, 2.89, 39.04], [1.28, 6.29, 39.04], [3.75, 0.2, 38.56], [0.83, 3.6, 38.56], [2.29, 3.18, 37.57], [2.29, 6.57, 37.56], [2.81, 4.87, 37.56], [1.77, 1.48, 37.57], [0.83, 6.15, 36.57], [3.75, 2.76, 36.57], [1.28, 3.45, 36.09], [3.3, 0.07, 36.09], [4.76, 6.43, 35.09], [4.76, 3.03, 35.09], [0.34, 1.34, 35.09], [4.24, 4.73, 35.09], [3.3, 2.61, 34.1], [1.28, 6.01, 34.1], [3.75, 6.7, 33.62], [0.83, 3.32, 33.62], [2.29, 2.9, 32.62], [2.29, 6.29, 32.62], [2.81, 4.59, 32.62], [1.77, 1.2, 32.62], [0.78, 5.87, 31.68], [3.76, 2.5, 31.62], [1.29, 3.17, 31.13], [3.29, 6.55, 31.13], [4.76, 6.14, 30.15], [4.77, 2.74, 30.13], [0.34, 1.05, 30.15], [4.27, 4.44, 30.09], [3.29, 2.26, 29.19], [1.41, 5.78, 29.34], [3.76, 6.42, 28.58], [0.89, 2.96, 28.64], [2.37, 2.56, 27.64], [2.19, 5.86, 27.7], [2.93, 4.24, 27.82], [1.74, 0.84, 27.65], [0.56, 5.18, 27.3], [4.1, 2.08, 26.94]], "relaxed_positions_A": [[4.5, 4.73, 7.45], [2.52, 4.68, 7.29], [2.67, 1.22, 7.77], [4.4, 1.12, 7.41], [1.93, 6.41, 8.22], [0.04, 6.36, 8.26], [4.92, 2.88, 8.28], [2.16, 2.9, 8.38], [4.61, 6.38, 10.22], [2.46, 6.29, 10.25], [2.57, 2.87, 10.3], [4.44, 2.75, 10.31], [1.97, 1.3, 11.11], [0.08, 1.21, 11.18], [4.92, 4.52, 11.22], [2.16, 4.48, 11.27], [4.63, 1.23, 13.09], [2.46, 1.18, 13.11], [2.56, 4.5, 13.16], [4.44, 4.39, 13.21], [1.97, 2.95, 14.02], [0.09, 2.85, 14.08], [4.93, 6.16, 14.13], [2.16, 6.12, 14.15], [4.63, 2.85, 15.98], [2.46, 2.81, 16.01], [2.56, 6.12, 16.05], [4.44, 6.02, 16.11], [1.97, 4.58, 16.92], [0.09, 4.47, 16.98], [4.93, 1.0, 17.02], [2.16, 0.96, 17.05], [4.63, 4.48, 18.88], [2.46, 4.44, 18.9], [2.56, 0.96, 18.95], [4.44, 0.86, 19.01], [1.97, 6.2, 19.82], [0.09, 6.1, 19.87], [4.93, 2.63, 19.92], [2.16, 2.59, 19.94], [4.62, 6.1, 21.76], [2.46, 6.07, 21.81], [2.55, 2.59, 21.85], [4.44, 2.5, 21.89], [1.98, 1.05, 22.73], [0.09, 0.93, 22.73], [4.92, 4.27, 22.8], [2.13, 4.21, 22.87], [4.65, 0.93, 24.58], [2.4, 0.98, 24.75], [2.52, 4.23, 24.79], [4.41, 4.13, 24.77], [1.87, 2.75, 25.78], [0.07, 2.55, 25.5], [4.63, 5.92, 25.72], [2.48, 5.92, 25.73], [0.35, 3.74, 46.46], [4.08, 0.48, 46.37], [4.74, 0.23, 44.88], [4.79, 3.59, 44.9], [0.39, 1.91, 44.73], [4.25, 5.3, 44.79], [3.27, 3.18, 44.04], [1.33, 6.56, 44.04], [3.69, 0.54, 43.48], [0.91, 3.94, 43.5], [2.31, 3.45, 42.5], [2.28, 0.06, 42.5], [2.84, 5.15, 42.47], [1.77, 1.76, 42.47], [0.81, 6.43, 41.53], [3.78, 3.03, 41.52], [1.29, 3.73, 41.03], [3.29, 0.33, 41.02], [4.76, 6.71, 40.03], [4.76, 3.31, 40.02], [0.35, 1.62, 40.02], [4.24, 5.01, 40.03], [3.3, 2.89, 39.03], [1.29, 6.29, 39.03], [3.75, 0.2, 38.55], [0.84, 3.6, 38.55], [2.29, 3.17, 37.55], [2.29, 6.57, 37.55], [2.82, 4.87, 37.55], [1.78, 1.48, 37.55], [0.83, 6.15, 36.56], [3.75, 2.76, 36.56], [1.29, 3.45, 36.08], [3.3, 0.07, 36.08], [4.76, 6.43, 35.08], [4.76, 3.03, 35.08], [0.35, 1.34, 35.08], [4.24, 4.73, 35.08], [3.3, 2.61, 34.08], [1.29, 6.01, 34.08], [3.75, 6.7, 33.61], [0.84, 3.32, 33.61], [2.29, 2.9, 32.61], [2.29, 6.29, 32.61], [2.82, 4.59, 32.61], [1.78, 1.2, 32.61], [0.79, 5.87, 31.67], [3.76, 2.5, 31.62], [1.29, 3.16, 31.13], [3.3, 6.54, 31.12], [4.77, 6.14, 30.15], [4.77, 2.74, 30.13], [0.34, 1.05, 30.15], [4.28, 4.44, 30.08], [3.29, 2.27, 29.19], [1.42, 5.78, 29.34], [3.77, 6.42, 28.56], [0.89, 2.96, 28.64], [2.38, 2.55, 27.64], [2.19, 5.86, 27.71], [2.94, 4.24, 27.82], [1.74, 0.83, 27.65], [0.57, 5.15, 27.31], [4.09, 2.06, 26.94]], "largest_force_eV_per_A": 0.053}, "run_times": ["structure search with the learned potential PET-MAD and D3 (120 atoms): 365 s on 16 vCPUs (Intel Xeon).", "r²SCAN+rVV10 potentials and edges of a bulk crystal in our DFT code, 2 runs (8 atoms): 4 to 9 s each on 16 vCPUs (AMD EPYC).", "HSE06 band edges of a bulk crystal in our DFT code, 2 runs (8 atoms): 5 to 10 s each on 16 vCPUs (AMD EPYC, Intel Xeon).", "r²SCAN+rVV10 relaxation of a slab in our DFT code, 7 runs (56 to 120 atoms): 52 to 552 s each on 16 vCPUs (AMD EPYC, Intel Xeon).", "r²SCAN+rVV10 single point of a slab in our DFT code, 7 runs (56 to 120 atoms): 16 to 152 s each on 16 vCPUs (AMD EPYC, Intel Xeon)."]}